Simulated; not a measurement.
{"material": "R-3m MoB₂(10-14) on Imma SiB₃(110)", "family": "metals on semiconductors and insulators", "design": {"substrate": "SiB3", "film": "MoB2", "fit": 1}, "method": "One abrupt interface between two stoichiometric slabs in vacuum, at 0 K, with the film strained to the substrate. Indices are on the axes of each space group's standard setting. Each crystal was relaxed beforehand in r²SCAN+rVV10 in VASP. The learned potential PET-MAD ranked its faces and endings, and with D3 chose the arrangement, and but for magnetic metals and some other magnets set the film's thinning and inner displacements and each slab's far face, which DFT holds as they are. r²SCAN+rVV10 in our DFT code (PAW, 480 eV, dipole correction) relaxed up to 6 Å on each side of the interface, and the same atoms of each slab alone, for up to three pairs of endings. The values are those of the pair with the highest work of separation less the cost of its two cuts, which is the potential's less what the bare slabs gain in DFT. Band edges are those of the unstrained bulk crystals in HSE06, plus any spin–orbit shift from r²SCAN in VASP, lined up by the atoms' potentials in each slab's middle, and followed to the interface along any field there.", "check_against_measurements": {"summary": "The barriers were compared with published measurements on 249 pairs, whatever face was measured and with a pair's two barriers related by its measured gap, and were 0.45 eV off for electrons and 0.53 for holes (root mean square), with the largest misses on wide gaps. Their differences between two substrates under one metal beat predicting none, though for electrons only narrowly without the gaps of over 5 eV, but those between two metals on one substrate didn't: they were 0.44 eV off against 0.38, though 70% of those measured at 0.2 eV or more had the right sign. The works were compared with those of 62 pairs, mostly from liquid drops on ceramics or glass and then raised by 28% (the median by which the solid metals' calculated surface energies exceed their liquids' measured surface tensions), and were 0.76 J/m² too high on average, most of all on nitrides, SiC and diamond, and their differences were worse than predicting none (1.04 against 0.54 J/m²). The dipole is unchecked. Where two metals' barriers were calculated to differ by 0.65 eV or more, the measured difference was typically a third of that, so a ranking of metals is the calculation's, and may not hold in real contacts. The 25 electron barriers that were calculated at 0.6 eV or less, with 1.5 eV or more for holes, were 0.5 eV too low on average. About a fifth of the library was added after this comparison: most of its magnets, ordered alloys and semimetals, every crystal of over 24 atoms, and those with Pr, Nd or a noble gas. Eleven electron barriers with those metals, seven of them Cr's, were then 0.77 eV off, or 0.43 without Cr on BN, which was 2.2 eV too low. Three more were stopped unfinished.", "properties": {"electron barrier": {"bar": "missed, with an error in a change of substrate of 0.63 eV, against a bar of 0.40 and 1.31 for predicting no change", "least_change_taken_as_resolved": "0.65 eV"}, "hole barrier": {"bar": "missed, with an error in a change of substrate of 0.80 eV, against a bar of 0.40 and 1.71 for predicting no change", "least_change_taken_as_resolved": "0.8 eV"}}, "failed": {"a barrier's change between two metals on one substrate": "an error of 0.44 eV, against a bar of 0.40 and 0.38 for predicting no change", "work of separation": "an error in a change of 1.04 J/m², against a bar of 0.45 and 0.54 for predicting no change"}}, "known_limit": "Against measurements of liquid metals on crystals with a gap, this method's works of separation did worse than predicting no change. They are those of ideal, clean faces, and can be many times the measured ones, above all on diamond, SiC and nitrides. Our DFT code often warns that a k-mesh, which is shifted off Γ, lacks the crystal's symmetry. For 107 bulk crystals with that warning, the HSE06 gaps were within 0.1 eV of VASP's. Its effect on the slabs is untested.", "warnings": ["Only those faces of SiB₃ that have small cells were tried, so it may have one of lower energy.", "Nothing tests how far the two crystals would react in time, or whether this interface could be grown. Other faces, endings or oxygen contents can give very different values."], "caution": "Some of these results are doubtful; see the notes after them.", "substrate": {"formula": "SiB3", "space_group": "Imma", "lattice_lengths_A": [8.352, 12.542, 6.2], "face": "(110)", "cells_in_the_ending": 1, "outer_planes_before_relaxing": "B, SiB₂ at 0.4 Å, B₂ at 1.1 Å, Si₂B₂ at 1.6 Å", "on_the_relaxed_bare_face": "each element's outermost atom lies at a depth of 0.0 Å for B and 0.7 Å for Si", "hse06_gap_eV": 2.19, "r2scan_rvv10_gap_without_spin_orbit_coupling_eV": 1.53, "spin_orbit_coupling_included": false, "bare_ionisation_energy_eV": 5.45, "bare_electron_affinity_eV": 3.26}, "film": {"formula": "MoB2", "space_group": "R-3m", "lattice_lengths_A": [3.009, 3.009, 20.905], "face": "(10-14)", "cells_in_the_ending": 1, "outer_planes_before_relaxing": "MoB₂, MoB₂ at 1.0 Å, MoB₂ at 2.4 Å", "on_the_relaxed_bare_face": "each element's outermost atom lies at a depth of 0.0 Å for B and 0.1 Å for Mo", "note": "The lattice lengths are the unstrained crystal's, and the bare levels the strained film's.", "bare_work_function_eV": 4.79}, "fit": "2 cells of MoB₂(10-14) on 1 of SiB₃(110), with [1-210] along [001], in 46.7 Å² and 172 atoms; the film is strained by +3.0% and −3.2% in the plane and +0.3% along its normal", "values": {"electron_barrier_eV": 0.93, "hole_barrier_eV": 1.26, "work_of_separation_J_per_m2": 3.06, "shortest_distance_across_A": 1.82, "interface_dipole_eV": 0.6}, "standard_errors": {}, "definitions": {"electron_barrier_eV": "The substrate's conduction edge less the Fermi level.", "hole_barrier_eV": "The Fermi level less the substrate's valence edge.", "work_of_separation_J_per_m2": "The energy to part the interface into two relaxed slabs, with the film still strained.", "shortest_distance_across_A": "The shortest distance between an atom of the substrate and one of the film.", "interface_dipole_eV": "How far joining raises the film's levels against the substrate's, from where a common vacuum level puts them."}, "search": ["the learned potential PET-MAD, with D3's dispersion, relaxed 32 placings, and has a work of separation of 3.31 J/m² for this one", "SiB₃ ends, before relaxing and in one cell of its face, in B, SiB₂ at 0.4 Å, B₂ at 1.1 Å, Si₂B₂ at 1.6 Å", "MoB₂ ends, before relaxing and in one cell of its face, in MoB₂, MoB₂ at 1.0 Å, MoB₂ at 2.4 Å"], "other_endings": [], "bonding": "shortest distance across 1.82 Å (B–B, the film's atom first); contacts within 1.17 times their covalent radii and 0.7 Å of both atoms' shortest: B–B 6.4 per nm² at 1.82–1.87 Å, B–Si 2.1 per nm² at 2.22 Å, Mo–B 6.4 per nm² at 2.31–2.33 Å, Mo–Si 4.3 per nm² at 2.56–2.98 Å", "structure": {"cell_A": [[6.2, 0.0, 0.0], [-3.1, 7.534, 0.0], [0.0, 0.0, 50.4]], "symbols": "B B B Si B B Si B B Si B B Si B B B B B B Si B B Si B B Si B B Si B B B B B B Si B B Si B B Si B B Si B B B B B B Si B B Si B B Si B B Si B B B B B B Si B B Si B B Si B B Si B B B B B B Si B B Si B B Si B B Si B B B B B B Si B B Si B B Si B B Si B B B B Mo B B Mo B B Mo B B Mo B B Mo B B Mo B B Mo B B Mo B B Mo B B Mo B B Mo B B Mo B B Mo B B Mo B B Mo B B Mo B B Mo B B Mo B B Mo B B Mo B", "substrate_atoms": 112, "positions_from_the_learned_potential_A": [[3.1, 1.93, 7.66], [3.94, 0.56, 7.89], [2.32, 0.53, 7.9], [0.01, 3.08, 8.23], [4.57, 2.04, 8.49], [1.64, 1.99, 8.53], [2.72, 4.94, 9.11], [3.12, 2.97, 9.04], [0.04, 7.03, 9.01], [0.41, 5.08, 9.2], [4.59, 0.47, 9.48], [1.71, 0.42, 9.51], [3.15, 7.03, 9.95], [4.1, 2.02, 10.23], [2.15, 1.99, 10.26], [3.15, 0.52, 10.54], [0.04, 4.18, 11.01], [-0.95, 2.71, 11.31], [0.98, 2.67, 11.34], [3.11, 5.14, 11.53], [-1.38, 4.28, 12.03], [1.42, 4.22, 12.08], [0.41, 7.19, 12.38], [0.02, 5.19, 12.53], [-0.01, 1.8, 12.55], [2.72, 7.33, 12.66], [4.78, 2.77, 13.02], [1.39, 2.72, 13.06], [3.08, 1.88, 13.61], [-0.96, 4.32, 13.75], [0.96, 4.29, 13.77], [-0.02, 2.83, 14.09], [3.08, 6.47, 14.46], [4.06, 5.02, 14.79], [2.14, 4.98, 14.81], [-0.02, 7.42, 14.94], [-1.71, 6.59, 15.5], [1.68, 6.53, 15.53], [-0.39, 1.96, 15.89], [3.08, 7.5, 16.0], [3.12, 4.12, 16.03], [3.49, 2.13, 16.14], [-1.68, 5.09, 16.5], [1.71, 5.03, 16.53], [0.02, 4.2, 17.09], [-2.14, 6.64, 17.22], [2.14, 6.6, 17.24], [3.12, 5.15, 17.57], [3.12, 1.25, 17.94], [-0.96, 7.33, 18.26], [0.96, 7.3, 18.28], [0.02, 2.2, 18.42], [1.71, 1.37, 18.97], [4.52, 1.31, 19.01], [3.49, 4.27, 19.36], [3.12, 2.28, 19.48], [-0.02, 6.43, 19.5], [-0.39, 4.44, 19.62], [-1.42, 7.4, 19.97], [1.39, 7.35, 20.01], [3.08, 6.51, 20.57], [2.14, 1.42, 20.7], [4.06, 1.38, 20.72], [-0.02, 7.46, 21.05], [-0.02, 3.57, 21.41], [0.96, 2.11, 21.74], [5.24, 2.08, 21.76], [3.08, 4.52, 21.89], [1.39, 3.68, 22.45], [-1.42, 3.63, 22.48], [-0.39, 6.59, 22.84], [-0.02, 4.6, 22.95], [0.02, 1.21, 22.98], [-2.71, 6.76, 23.09], [1.42, 2.18, 23.45], [4.81, 2.13, 23.48], [3.12, 1.29, 24.04], [0.96, 3.73, 24.17], [-0.96, 3.7, 24.2], [0.02, 2.24, 24.52], [3.12, 5.88, 24.89], [2.14, 4.43, 25.21], [4.06, 4.39, 25.24], [0.02, 6.83, 25.37], [1.71, 6.0, 25.92], [-1.68, 5.93, 25.96], [0.41, 1.35, 26.29], [3.12, 6.91, 26.42], [3.07, 3.54, 26.47], [2.71, 1.55, 26.52], [1.68, 4.51, 26.93], [-1.73, 4.44, 26.97], [-0.02, 3.58, 27.41], [2.15, 6.05, 27.64], [-2.15, 6.01, 27.67], [3.05, 4.56, 28.02], [3.1, 0.67, 28.28], [0.96, 6.74, 28.64], [-0.95, 6.72, 28.66], [0.0, 1.74, 28.91], [4.53, 0.8, 29.29], [1.68, 0.76, 29.33], [2.73, 3.73, 29.97], [3.11, 1.73, 29.77], [0.04, 5.85, 29.91], [0.33, 3.8, 30.33], [1.46, 6.85, 30.32], [-1.39, 6.81, 30.35], [3.13, 6.04, 31.03], [4.02, 0.87, 30.96], [2.24, 0.85, 30.98], [0.04, 6.89, 31.37], [1.61, 4.74, 42.57], [3.16, 3.08, 42.68], [4.71, 1.41, 42.74], [3.16, 0.92, 42.19], [-1.49, 6.84, 41.77], [0.06, 5.15, 41.9], [0.06, 3.78, 40.51], [4.71, 2.06, 40.47], [3.16, 0.31, 40.41], [-1.49, 7.5, 39.61], [0.06, 5.74, 39.5], [-1.49, 4.0, 39.45], [4.71, 2.66, 38.19], [3.16, 0.92, 38.13], [1.61, 6.7, 38.06], [0.06, 6.35, 37.27], [-1.49, 4.6, 37.18], [3.16, 2.86, 37.11], [3.16, 1.54, 35.87], [1.6, 7.32, 35.82], [0.06, 5.53, 35.74], [-1.5, 5.21, 34.9], [3.16, 3.47, 34.8], [1.61, 1.76, 34.81], [4.7, 0.43, 33.58], [0.05, 6.23, 33.56], [1.6, 4.55, 33.23], [0.05, 4.14, 32.55], [1.6, 2.41, 32.56], [3.15, 0.7, 32.59], [-1.49, 4.74, 42.57], [0.06, 3.08, 42.68], [1.61, 1.41, 42.74], [0.06, 0.92, 42.19], [1.61, 6.84, 41.77], [3.16, 5.15, 41.9], [3.16, 3.78, 40.51], [1.61, 2.06, 40.47], [0.06, 0.31, 40.41], [1.61, 7.5, 39.61], [3.16, 5.74, 39.5], [1.61, 4.0, 39.45], [1.61, 2.66, 38.19], [0.06, 0.92, 38.13], [-1.49, 6.7, 38.06], [3.16, 6.35, 37.27], [1.61, 4.6, 37.18], [0.06, 2.86, 37.12], [0.06, 1.54, 35.87], [-1.48, 7.32, 35.82], [3.16, 5.54, 35.73], [1.61, 5.21, 34.91], [0.06, 3.48, 34.83], [4.7, 1.76, 34.8], [1.61, 0.43, 33.59], [3.15, 6.23, 33.57], [-1.5, 4.54, 33.21], [3.15, 4.25, 32.34], [4.72, 2.4, 32.54], [0.06, 0.76, 32.83]], "relaxed_positions_A": [[3.1, 1.93, 7.66], [3.94, 0.56, 7.89], [2.32, 0.53, 7.9], [0.01, 3.08, 8.23], [4.57, 2.04, 8.49], [1.64, 1.99, 8.53], [2.72, 4.94, 9.11], [3.12, 2.97, 9.04], [0.04, 7.03, 9.01], [0.41, 5.08, 9.2], [4.59, 0.47, 9.48], [1.71, 0.42, 9.51], [3.15, 7.03, 9.95], [4.1, 2.02, 10.23], [2.15, 1.99, 10.26], [3.15, 0.52, 10.54], [0.04, 4.18, 11.01], [-0.95, 2.71, 11.31], [0.98, 2.67, 11.34], [3.11, 5.14, 11.53], [-1.38, 4.28, 12.03], [1.42, 4.22, 12.08], [0.41, 7.19, 12.38], [0.02, 5.19, 12.53], [-0.01, 1.8, 12.55], [2.72, 7.33, 12.66], [4.78, 2.77, 13.02], [1.39, 2.72, 13.06], [3.08, 1.88, 13.61], [-0.96, 4.32, 13.75], [0.96, 4.29, 13.77], [-0.02, 2.83, 14.09], [3.08, 6.47, 14.46], [4.06, 5.02, 14.79], [2.14, 4.98, 14.81], [-0.02, 7.42, 14.94], [-1.71, 6.59, 15.5], [1.68, 6.53, 15.53], [-0.39, 1.96, 15.89], [3.08, 7.5, 16.0], [3.12, 4.12, 16.03], [3.49, 2.13, 16.14], [-1.68, 5.09, 16.5], [1.71, 5.03, 16.53], [0.02, 4.2, 17.09], [-2.14, 6.64, 17.22], [2.14, 6.6, 17.24], [3.12, 5.15, 17.57], [3.12, 1.25, 17.94], [-0.96, 7.33, 18.26], [0.96, 7.3, 18.28], [0.02, 2.2, 18.42], [1.71, 1.37, 18.97], [4.52, 1.31, 19.01], [3.49, 4.27, 19.36], [3.12, 2.28, 19.48], [-0.02, 6.43, 19.5], [-0.39, 4.44, 19.62], [-1.42, 7.4, 19.97], [1.39, 7.35, 20.01], [3.08, 6.51, 20.57], [2.14, 1.42, 20.7], [4.06, 1.38, 20.72], [-0.02, 7.46, 21.05], [-0.02, 3.57, 21.41], [0.96, 2.11, 21.74], [5.24, 2.08, 21.76], [3.08, 4.52, 21.89], [1.39, 3.68, 22.45], [-1.42, 3.63, 22.48], [-0.39, 6.59, 22.84], [-0.02, 4.6, 22.95], [0.02, 1.21, 22.98], [-2.71, 6.76, 23.09], [1.42, 2.18, 23.45], [4.81, 2.13, 23.48], [3.12, 1.29, 24.04], [0.96, 3.73, 24.17], [-0.96, 3.7, 24.2], [0.02, 2.24, 24.52], [3.12, 5.88, 24.89], [2.14, 4.43, 25.21], [4.06, 4.39, 25.24], [0.02, 6.83, 25.37], [1.71, 6.0, 25.92], [-1.68, 5.94, 25.97], [0.39, 1.35, 26.31], [3.12, 6.91, 26.42], [3.08, 3.53, 26.46], [2.7, 1.55, 26.53], [1.68, 4.5, 26.93], [-1.72, 4.44, 26.98], [-0.01, 3.57, 27.43], [2.14, 6.05, 27.65], [-2.14, 6.01, 27.68], [3.06, 4.56, 28.02], [3.11, 0.67, 28.3], [0.98, 6.75, 28.67], [-0.95, 6.72, 28.7], [0.01, 1.76, 28.95], [4.53, 0.8, 29.32], [1.69, 0.76, 29.36], [2.76, 3.75, 29.95], [3.12, 1.75, 29.76], [0.04, 5.87, 29.95], [0.36, 3.84, 30.33], [1.47, 6.87, 30.36], [-1.38, 6.83, 30.4], [3.14, 6.05, 31.07], [4.03, 0.9, 30.99], [2.25, 0.87, 31.01], [0.06, 6.9, 31.41], [1.63, 4.76, 42.65], [3.18, 3.1, 42.76], [4.72, 1.42, 42.82], [3.17, 0.93, 42.27], [-1.47, 6.86, 41.85], [0.08, 5.16, 41.98], [0.07, 3.79, 40.59], [4.73, 2.07, 40.55], [3.17, 0.32, 40.5], [-1.48, 7.52, 39.69], [0.08, 5.76, 39.58], [-1.47, 4.01, 39.53], [4.73, 2.68, 38.27], [3.17, 0.93, 38.21], [1.62, 6.71, 38.14], [0.08, 6.36, 37.35], [-1.46, 4.61, 37.25], [3.17, 2.87, 37.18], [3.18, 1.56, 35.93], [1.63, 7.33, 35.89], [0.08, 5.57, 35.81], [-1.48, 5.22, 34.97], [3.18, 3.48, 34.89], [1.63, 1.76, 34.89], [4.73, 0.44, 33.64], [0.08, 6.24, 33.62], [1.63, 4.56, 33.3], [0.08, 4.15, 32.65], [1.61, 2.41, 32.63], [3.18, 0.71, 32.63], [-1.47, 4.76, 42.65], [0.08, 3.1, 42.76], [1.62, 1.42, 42.82], [0.07, 0.93, 42.27], [1.63, 6.86, 41.85], [3.18, 5.16, 41.98], [3.17, 3.79, 40.59], [1.63, 2.07, 40.55], [0.07, 0.32, 40.5], [1.62, 7.52, 39.69], [3.18, 5.76, 39.58], [1.63, 4.01, 39.53], [1.63, 2.68, 38.27], [0.07, 0.93, 38.21], [-1.48, 6.71, 38.14], [3.18, 6.36, 37.36], [1.62, 4.61, 37.25], [0.07, 2.87, 37.21], [0.08, 1.56, 35.95], [-1.48, 7.32, 35.89], [3.18, 5.56, 35.81], [1.63, 5.22, 34.98], [0.09, 3.49, 34.91], [4.73, 1.77, 34.88], [1.63, 0.44, 33.64], [3.18, 6.23, 33.63], [-1.48, 4.56, 33.28], [3.18, 4.26, 32.37], [4.75, 2.4, 32.62], [0.08, 0.73, 32.8]], "largest_force_eV_per_A": 0.053}, "notes_on_the_results": {"warnings": ["Alone, the slab of SiB₃ has states deep in its gap, as a face that isn't fully reconstructed does. Its bare levels, the dipole and the work may therefore be far from a real surface's, and so may the line-up where the crystals hardly bond."]}, "run_times": ["structure search with the learned potential PET-MAD and D3 (172 atoms): 464 s on 16 vCPUs (AMD EPYC).", "r²SCAN+rVV10 potentials and edges of a bulk crystal in our DFT code (32 atoms): 14 s on 16 vCPUs (AMD EPYC).", "HSE06 band edges of a bulk crystal in our DFT code (32 atoms): 16 s on 16 vCPUs (Intel Xeon).", "r²SCAN+rVV10 relaxation of a slab in our DFT code, 3 runs (60 to 172 atoms): 67 to 691 s each on 16 vCPUs (Intel Xeon).", "r²SCAN+rVV10 single point of a slab in our DFT code, 3 runs (60 to 172 atoms): 44 to 217 s each on 16 vCPUs (Intel Xeon)."]}